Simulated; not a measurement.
{"property": "how strain changes a point defect's energies", "host": "wurtzite GaN", "formula": "GaN", "defect": "Mg on a site of Ga paired with Mg on a site of Ga", "symbol": "Mg_Ga–Mg_Ga", "method": "Plane-wave PAW DFT, in a supercell of 300 sites with one k-point at Γ, Gaussian smearing of 0.01 eV and no symmetry, at 0 K and without vibrations, dispersion or spin–orbit coupling. Each charge starts from its own lowest site, structure and spin, which a search of many sites, rebonded shapes and random moves had found in r²SCAN and HSE06, without strain and with an older build. HSE06 relaxed the atoms to 0.005 eV/Å without strain, and to 0.01 at each strain of the series. DD-r²SCAN, r²SCAN and HSEsol each moved the atoms again, without strain. Each method has its own lattice and elastic constants, and its cutoff's middle is 510 eV in HSE06, 570 eV in DD-r²SCAN, 570 eV in r²SCAN and 570 eV in HSEsol. DD-r²SCAN is a dielectric-dependent global hybrid on r²SCAN, whose 18.4% of exact exchange is the inverse of r²SCAN's optical permittivity. G₀W₀ gives only the slope of the host's gap, on r²SCAN's orbitals and lattice and among 6×6×2 k-points, and warned that its gap or screening isn't converged. Each relaxed cell was searched for lower electronic states, with an open shell's net spin held. A strained one starts from the unstrained structure and magnetic order, so another form may come lower under strain. Dipoles come from the stress less the perfect supercell's, averaged over the defect's own symmetry. Charged formation energies have Kumagai and Oba's correction, with r²SCAN's static permittivity and its slope in the strain. Their dipoles take the band edge's own slope, in place of the program's estimated offset.", "known_error": "Against measurements, and as a share of their mean size, HSE06 missed the volumes of 12 dopants in Si, Ge, GaAs and diamond by 20% on average, the pressure shifts of 16 levels in Si, Ge, GaAs and InP by 19%, and the traceless dipoles of 6 defects in Si and diamond by 26%, with every clear sign right. Most of those levels' shifts are largely the band's own. No other host was checked, and so no oxide or nitride.", "definitions": "Strain and stress are positive in tension. The conventional cell's a lies along x and its b in the plane of x and y, and tensors are listed as xx, yy, zz, yz, xz and xy. The elastic dipole is minus the formation energy's slope in the strain, with the atoms' chemical potentials fixed. The relaxation volume is that energy's slope in the pressure, where 1 Å³ is 6.24 meV/GPa. It's the crystal's change of volume at a fixed number of sites. An atom's listed neighbours are only its nearest, and may leave out bonds that are over about a tenth longer. A charged defect's values depend on where its electrons go, and have the Fermi level tied to the valence band's top unless they name the conduction band. Where a strain splits either edge, dipoles and slopes take its mean, while the series takes the highest valence state and the lowest conduction one. Under biaxial strain the crystal is a film on the named plane with a free face, and under uniaxial stress a bar along the named direction with free sides, both by linear elasticity. Slopes are for the printed orientation under each equivalent plane or direction. The series takes at each sign the one that lowers the energy most, as if the defect could turn. Each charge is oriented and turned by itself, so the difference of two charges' printed slopes needn't be a level's. The values hold only for the printed form and its copies under the host's symmetry. Any form on an unlike site or along an unlike bond (basal instead of along c, or the reverse) wasn't strained, though it can lie close in energy and have slopes of the other sign.", "notes": ["At the charge -2: In the search this pair lay above its separated parts at every Fermi level, so it isn't bound, and would last only while they can't move.", "r²SCAN has no value for the charge -1, since its spin was shared out differently."], "host_crystal": {"space_group": "P6_3mc", "a_b_c_Å": {"HSE06": [3.185, 3.185, 5.178], "DD-r²SCAN": [3.171, 3.171, 5.157], "r²SCAN": [3.184, 3.184, 5.184], "HSEsol": [3.162, 3.162, 5.143]}, "volume_per_atom_Å3": {"HSE06": 11.37, "DD-r²SCAN": 11.23, "r²SCAN": 11.38, "HSEsol": 11.13}, "bulk_modulus_GPa": {"HSE06": 199, "DD-r²SCAN": 209, "r²SCAN": 196, "HSEsol": 210}, "elastic_constants_in_HSE06_GPa": {"C11": 368, "C12": 134, "C13": 96, "C33": 402, "C44": 101, "C66": 117}, "band_gap_eV": {"HSE06": 3.22, "DD-r²SCAN": 3.81, "r²SCAN": 2.37, "HSEsol": 3.33}, "gap_under_pressure_meV_per_GPa": {"HSE06": 38.6, "DD-r²SCAN": 37.6, "r²SCAN": 35.7, "HSEsol": 36.7, "G₀W₀": 46.2}, "dipole_to_add_per_unit_charge_for_the_conduction_band_in_HSE06_eV": [5.9, 5.9, 11.2, 0.0, 0.0, 0.0]}, "states": [{"charge": -1, "net_spin_μB": 1, "structure_in_HSE06": {"point_group_within_0.04_Å": "m", "in_words": "One Mg has 4 N at 2.01 to 2.10 Å, and lies on a site of Ga, which in the perfect crystal has 4 neighbours at a mean 1.95 Å. One Mg has 4 N at 2.00 to 2.14 Å, and lies on a site of Ga, which in the perfect crystal has 4 neighbours at a mean 1.95 Å. The largest moments, in μB, are 0.64 on N.", "nearest_atoms_Å": ["Mg -0.81 0.47 1.30", "Mg 0.81 -0.47 -1.30", "N -0.85 0.49 -1.88", "N -2.43 -0.54 0.69", "N -0.74 2.38 0.69", "N 2.51 0.47 -1.87", "N 0.84 -2.41 -1.87", "N -0.72 0.42 3.36", "N 0.96 -0.56 0.82"]}, "Bader_charges_and_volumes_in_HSE06": "Mg +1.68 e and 5.1 Å³; Mg +1.68 e and 5.1 Å³; the perfect host's Ga +1.69 e and 9.1 Å³; the perfect host's N -1.69 e and 13.7 Å³", "elastic_dipole_eV": {"HSE06": [9.3, 9.6, 6.6, -1.1, 1.9, 0.3], "DD-r²SCAN": [9.8, 10.1, 6.9, -1.1, 1.9, 0.3], "HSEsol": [9.6, 9.9, 6.9, -1.1, 1.9, 0.3]}, "relaxation_volume_Å3": {"HSE06": 6.8, "DD-r²SCAN": 6.8, "HSEsol": 6.7}, "relaxation_volume_with_the_Fermi_level_at_the_conduction_band_Å3": {"HSE06": 0.7, "DD-r²SCAN": 0.8, "HSEsol": 0.8}, "slopes_of_the_formation_energy": {"meV_per_%_of_biaxial_strain": {"(0 0 1)": {"HSE06": -158, "DD-r²SCAN": -165, "HSEsol": -160}}, "meV_per_%_of_strain_under_uniaxial_stress": {"[1 0 0], [0 1 0]": {"HSE06": -52, "DD-r²SCAN": -53, "HSEsol": -51}, "[1 1 0]": {"HSE06": -58, "DD-r²SCAN": -59, "HSEsol": -58}}}}, {"charge": -2, "net_spin_μB": 0, "structure_in_HSE06": {"point_group_within_0.1_Å": "m", "in_words": "One Mg has 4 N at 2.01 to 2.05 Å, and lies on a site of Ga, which in the perfect crystal has 4 neighbours at a mean 1.95 Å. One Mg has 4 N at 2.00 to 2.06 Å, and lies on a site of Ga, which in the perfect crystal has 4 neighbours at a mean 1.95 Å.", "nearest_atoms_Å": ["Mg -0.79 0.46 -1.28", "Mg 0.79 -0.46 1.28", "N -0.87 0.50 0.72", "N 0.81 -2.40 0.64", "N 2.48 0.50 0.64", "N 0.89 -0.51 -1.94", "N -0.79 2.39 -1.96", "N -2.47 -0.51 -1.96", "N 0.81 -0.47 3.35"]}, "Bader_charges_and_volumes_in_HSE06": "Mg +1.69 e and 5.0 Å³; Mg +1.69 e and 5.0 Å³", "elastic_dipole_eV": {"HSE06": [7.7, 7.6, 10.1, 0.2, -0.3, -0.1], "DD-r²SCAN": [7.9, 7.8, 10.4, 0.2, -0.3, -0.1], "r²SCAN": [6.9, 6.7, 9.8, 0.2, -0.3, -0.1], "HSEsol": [7.9, 7.8, 10.5, 0.2, -0.3, -0.1]}, "relaxation_volume_Å3": {"HSE06": 6.8, "DD-r²SCAN": 6.7, "r²SCAN": 6.4, "HSEsol": 6.7}, "relaxation_volume_with_the_Fermi_level_at_the_conduction_band_Å3": {"HSE06": -5.6, "DD-r²SCAN": -5.4, "r²SCAN": -5.1, "HSEsol": -5.1}, "slopes_of_the_formation_energy": {"meV_per_%_of_biaxial_strain": {"(0 0 1)": {"HSE06": -104, "DD-r²SCAN": -107, "r²SCAN": -90, "HSEsol": -105}}, "meV_per_%_of_strain_under_uniaxial_stress": {"[1 0 0], [0 1 0]": {"HSE06": -36, "DD-r²SCAN": -37, "r²SCAN": -31, "HSEsol": -36}, "[1 1 0]": {"HSE06": -34, "DD-r²SCAN": -34, "r²SCAN": -29, "HSEsol": -34}}}}], "levels": [{"transition": "(-1/-2)", "above_the_valence_band_eV": {"HSE06": 0.91, "DD-r²SCAN": 1.18, "HSEsol": 0.87}, "growth_of_its_distance_from_the_valence_band_meV_per_GPa": {"HSE06": 0, "DD-r²SCAN": -1, "HSEsol": 0}, "growth_of_its_distance_from_the_conduction_band_meV_per_GPa": {"HSE06": 39, "DD-r²SCAN": 38, "HSEsol": 37}}], "agreement_of_the_methods": "Each of the defect's volumes and slopes has 3 to 4 methods. Of the 11 that aren't close to zero, they agree on every sign, and their range is a median 7% of the largest size.", "series_in_HSE06": {"hydrostatic_pressure": {"volume_change_%": [-1.5, 0.0, 1.5], "pressure_GPa": [3.09, 0.0, -2.88], "band_gap_eV": [3.341, 3.225, 3.11], "charge_-1": {"change_in_formation_energy_meV": [126, 0, -129], "mean_distance_from_Mg_to_its_4_nearest_N_Å": [2.031, 2.045, 2.058]}, "charge_-2": {"change_in_formation_energy_meV": [124, 0, -128], "mean_distance_from_Mg_to_its_4_nearest_N_Å": [2.024, 2.037, 2.05]}, "(-1/-2)_above_the_valence_band_eV": [0.912, 0.915, 0.916]}, "biaxial_strain_on_(0 0 1)": {"strain_%": [-2.0, -1.0, 0.0, 1.0, 2.0], "stress_GPa": [-9.77, -4.71, 0.0, 4.37, 8.4], "volume_change_per_unit_strain": 1.52, "band_gap_eV": [3.321, 3.282, 3.225, 3.094, 2.944], "rise_of_the_valence_top_beyond_its_mean_slope_meV": [15, 4, 0, 62, 137], "charge_-1": {"change_in_formation_energy_meV": [252, 144, 0, -228, -479], "mean_distance_from_Mg_to_its_4_nearest_N_Å": [2.015, 2.03, 2.045, 2.059, 2.075]}, "charge_-2": {"change_in_formation_energy_meV": [157, 91, 0, -233, -500], "mean_distance_from_Mg_to_its_4_nearest_N_Å": [2.01, 2.023, 2.037, 2.052, 2.067]}, "(-1/-2)_above_the_valence_band_eV": [0.82, 0.862, 0.915, 0.91, 0.894]}, "uniaxial_stress_along_[1 0 0]_unless_another_is_named": {"strain_%": [-1.0, 0.0, 1.0], "stress_GPa": [-3.15, 0.0, 3.02], "volume_change_per_unit_strain": 0.52, "band_gap_eV": [3.206, 3.225, 3.166], "rise_of_the_valence_top_beyond_its_mean_slope_meV": [39, 0, 36], "charge_-1": {"direction": ["[1 0 0]", null, "[1 1 0]"], "change_in_formation_energy_meV": [8, 0, -96], "mean_distance_from_Mg_to_its_4_nearest_N_Å": [2.04, 2.045, 2.05]}, "charge_-2": {"direction": ["[1 1 0]", null, "[1 0 0]"], "change_in_formation_energy_meV": [-47, 0, -110], "mean_distance_from_Mg_to_its_4_nearest_N_Å": [2.032, 2.037, 2.042]}, "(-1/-2)_above_the_valence_band_eV": [0.86, 0.915, 0.9]}}, "run_times": ["HSE06 relaxation and search for lower states of the perfect supercell, in the DFT code (300 atoms): 44 s on one H100.", "HSE06 relaxation and search for lower states, in the DFT code, 2 runs (300 atoms): 50 to 60 s each on one H100.", "HSE06 relaxations and searches for lower states under strain of the perfect supercell, in the DFT code, 4 runs (300 atoms): 83 to 145 s each on one H200.", "HSE06 relaxations and searches for lower states under strain, in the DFT code, 2 runs (300 atoms): 332 to 415 s each on one H100.", "DD-r²SCAN relaxation and search for lower states of the perfect supercell, in the DFT code (300 atoms): 58 s on one H200.", "DD-r²SCAN relaxation and search for lower states, in the DFT code, 2 runs (300 atoms): 67 to 77 s each on one H100.", "r²SCAN relaxation and search for lower states of the perfect supercell, in the DFT code (300 atoms): 103 s on 32 vCPUs (AMD EPYC).", "r²SCAN relaxation and search for lower states, in the DFT code, 2 runs (300 atoms): 135 to 308 s each on 32 vCPUs (AMD EPYC 9755).", "HSEsol relaxation and search for lower states of the perfect supercell, in the DFT code (300 atoms): 53 s on one H200.", "HSEsol relaxation and search for lower states, in the DFT code, 2 runs (300 atoms): 68 to 70 s each on one H100."]}